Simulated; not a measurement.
{"formula": "BaAl2SiS6", "space_group": "P1", "property": "dielectric response", "method": {"name": "r²SCAN perturbation theory, at 0 K", "program": "dft", "known_error": "In our tests against measurements, in r²SCAN, electronic permittivities of main-group and closed-shell compounds were typically 4% too high (65 crystals), and static ones under 20 were 4% off (85, mostly measured at room temperature)."}, "notes": ["The indices and the reflectance, at normal incidence, hold well below the gap and above the vibrations, and the polarisability is by Clausius and Mossotti's relation. A single permittivity is a mean over directions, and the single index and the reflectance follow from the mean electronic permittivity. The principal indices are listed lowest first, and the birefringence is their spread.", "Tensors have x along a and y in the plane of a and b, and a Born tensor is that of the atom at its site's listed position, with a row for each direction of the field. An element's sites are numbered in the structure's order.", "The listed frequencies are harmonic, at Γ and transverse, with each degenerate set given once. Stability away from Γ wasn't calculated.", "The static permittivity is for a cell that keeps its shape, so it leaves out any part from a piezoelectric strain.", "The remaining notes are on the crystal's structure and ground state.", "The gap in r²SCAN is typically 20 to 30% too narrow, by our tests."], "caution": "Some of these results are doubtful; see the notes after them.", "structure": {"cell": {"a": 6.157, "b": 6.241, "c": 6.398, "alpha": 99.28, "beta": 103.82, "gamma": 98.17}, "sites": [["Ba", "1a", 0, 0, 0], ["Al", "1a", 0.5247, 0.3865, 0.8238], ["Al", "1a", 0.7869, 0.5255, 0.4163], ["Si", "1a", 0.3699, 0.8133, 0.556], ["S", "1a", 0.1092, 0.5936, 0.2998], ["S", "1a", 0.2458, 0.1172, 0.5817], ["S", "1a", 0.4219, 0.7231, 0.8681], ["S", "1a", 0.5653, 0.2629, 0.1372], ["S", "1a", 0.6788, 0.858, 0.4637], ["S", "1a", 0.8582, 0.4332, 0.7454]], "relaxed_in": "r²SCAN", "starting_structure": "a guess, made by putting other elements into another crystal's structure, and relaxing or resizing it with learned potentials"}, "values": {"static_permittivity": 11.6, "electronic_permittivity": 4.65, "ionic_permittivity": 6.98, "refractive_index": 2.16, "principal_refractive_indices": [2.131, 2.154, 2.183], "birefringence": 0.052, "reflectance_below_the_gap": 0.134, "electronic_polarisability_Å3_per_formula_unit": 30.3, "static_permittivity_tensor": [[11.6, 0.3, 0.2], [0.3, 12.4, 1.1], [0.2, 1.1, 10.9]], "electronic_permittivity_tensor": [[4.66, 0.02, 0.07], [0.02, 4.67, 0.08], [0.07, 0.08, 4.62]], "born_charges_e": [{"site": "Ba", "mean": 2.94, "tensor": [[2.96, 0.04, 0.15], [-0.04, 2.91, 0.09], [0.09, 0.03, 2.96]]}, {"site": "Al1", "mean": 2.5, "tensor": [[2.28, -0.05, -0.02], [0.31, 2.86, 0.41], [-0.02, -0.45, 2.36]]}, {"site": "Al2", "mean": 2.54, "tensor": [[2.52, -0.25, -0.44], [0.19, 2.28, -0.16], [0.22, 0.41, 2.83]]}, {"site": "Si", "mean": 2.7, "tensor": [[2.97, 0.29, 0.49], [-0.38, 2.62, -0.18], [-0.07, 0.18, 2.52]]}, {"site": "S1", "mean": -1.77, "tensor": [[-2.14, -0.5, -0.33], [-0.42, -1.6, -0.21], [-0.4, -0.33, -1.58]]}, {"site": "S2", "mean": -1.76, "tensor": [[-1.34, 0, -0.19], [0.1, -2.3, -0.47], [-0.09, -0.41, -1.63]]}, {"site": "S3", "mean": -1.72, "tensor": [[-1.54, 0.35, -0.08], [0.37, -2.04, 0.39], [-0.03, 0.4, -1.58]]}, {"site": "S4", "mean": -1.91, "tensor": [[-1.62, -0.14, -0.13], [-0.27, -1.56, -0.24], [-0.28, -0.16, -2.56]]}, {"site": "S5", "mean": -1.69, "tensor": [[-2.34, 0.32, 0.31], [0.27, -1.36, -0.05], [0.32, -0.13, -1.37]]}, {"site": "S6", "mean": -1.84, "tensor": [[-1.77, -0.06, 0.24], [-0.15, -1.8, 0.42], [0.25, 0.46, -1.95]]}], "infrared_active_frequencies_cm-1": [59, 62, 70, 122, 134, 138, 145, 147, 165, 197, 205, 210, 224, 236, 248, 324, 353, 390, 403, 419, 445, 455, 466, 478, 505, 530, 542], "permittivity_that_each_adds": [2.06, 1.54, 1.41, 0.02, 0.09, 0.02, 0.03, 0.12, 0.03, 0.12, 0.05, 0.08, 0.09, 0.02, 0.03, 0.0, 0.03, 0.02, 0.19, 0.21, 0.06, 0.22, 0.18, 0.08, 0.08, 0.12, 0.08], "other_optical_frequencies_cm-1": [], "highest_polar_longitudinal_frequency_cm-1": 567}, "ground_state": {"method": "r²SCAN", "program": "dft", "energy_above_hull_meV_per_atom": 0, "magnetic_order": "none"}, "notes_on_the_results": {"notes": ["The k-mesh may be coarse for the vibrations. It wasn't refined further, since a small error in their forces would change the static permittivity by under 4%.", "Of the 6.98 that the ions add to the mean permittivity, 2.06 comes from the vibration at 59 cm⁻¹ (kinetic energy 66% Ba and 24% S), 1.54 from that at 62 cm⁻¹ (66% Ba and 23% S) and 1.41 from that at 70 cm⁻¹ (66% Ba and 23% S). The polar vibrations' mean frequency, weighted by what each adds and taken over inverse squares, is 73 cm⁻¹.", "The lowest optical vibration's kinetic energy is 66% Ba and 24% S, and the highest one's 61% Si and 35% S."]}, "run_times": {"this_property": ["r²SCAN DFPT Γ-point phonons, permittivity and Born charges with their ground state (10 atoms, 48 k-points, further k-points of its own for the field's response): 27 s on 16 vCPUs (AMD EPYC)."]}}